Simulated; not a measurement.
{"formula": "RbCmS2", "space_group": "P6_3/mmc", "property": "orbital make-up of the electronic states", "method": {"name": "r²SCAN+rVV10, with Löwdin's projections of the states", "program": "our DFT code", "known_error": "In our tests on 61 crystals, our DFT code and VASP agreed within 0.05 eV on a centre and 1 point on a share nine times in ten, but another choice of orbitals often changes a share by 10 to 60% of itself, and typically moves a centre by 0.1 eV, or by 0.3 for an early metal's d and 0.7 for a metal's p."}, "notes": ["Our DFT code projects the states on free atoms' orbitals, made orthogonal by Löwdin's method, and our own script averages over energy, so counts and shares are approximate.", "A shell's centre is the mean energy of the middle 80% of its filled states, over all its element's atoms, and its marks are the means around their 10% and 90% points. Its count includes its share of the bonds, so a formally empty shell has one too.", "Energies are from the valence-band top, and states are counted down to −12 eV, or −17 for Rb 4p, Cm 6d and S 3p. A shell may have gaps between its marks, so its centre is a mean and needn't be a level. Weight in a distant band can pull a mark far out, and the centre too.", "In reality the 5f states of Cm are much changed by spin–orbit coupling and by correlation, which are left out, so their figures are only a rough guide.", "The shares of the highest filled and the lowest empty state are means over any states that are degenerate with them. Those within 0.3 eV can differ, since a flatter band nearby can outweigh that state.", "The rest of the states lies in shells that aren't named, such as most elements' outer s, or in no orbital, as between the atoms. Most metals' empty p shells aren't projected on, so their neighbours' counts and shares take in part of that weight.", "The d shell of Cm is wide enough to take in part of the neighbours' states, so its weight in the filled states can be too high.", "These states are calculated without spin–orbit coupling, which would split Rb 4p.", "The remaining notes are on the crystal's structure and ground state.", "Nearly all the compounds of Cm from which the hull is built are copies of like elements' compounds, so a missing competing phase is likelier than usual.", "The gap in r²SCAN+rVV10 is typically 20 to 30% too narrow, by our tests.", "With spin–orbit coupling a gap in r²SCAN+rVV10 is usually too narrow, so it needn't be nearer the real one than the gap without.", "r²SCAN+rVV10 can choose the wrong magnetic order, or give one to a crystal that really has none."], "structure": {"cell": {"a": 4.126, "c": 15.268}, "sites": [["Rb", "2c", "1/3", "2/3", 0.25], ["Cm", "2a", 0, 0, 0], ["S", "4f", "1/3", "2/3", 0.5986]], "relaxed_in": "r²SCAN+rVV10", "starting_structure": "a guess, made by putting other elements into another crystal's structure, with its cell estimated from like compounds, by learned potentials and a fit to DFT's volumes"}, "values": {"filled_shells": {"Rb 4p": {"electrons_per_atom": 6.0, "centre_eV": -10.3, "lower_mark_eV": -10.9, "upper_mark_eV": -10.1}, "Cm 6d": {"electrons_per_atom": 1.8, "centre_eV": null, "lower_mark_eV": null, "upper_mark_eV": -1.2}, "Cm 5f": {"electrons_per_atom": 7.1, "centre_eV": -2.02, "lower_mark_eV": -2.4, "upper_mark_eV": -1.1}, "S 3p": {"electrons_per_atom": 4.8, "centre_eV": -1.58, "lower_mark_eV": -2.7, "upper_mark_eV": -0.5}}, "shares_within_0.3_eV_of_the_valence_band_top_percent": {"S 3p": 76, "Cm 5f": 19, "Cm 6d": 2, "the rest": 3}, "shares_within_0.3_eV_of_the_conduction_band_bottom_percent": {"Cm 6d": 58, "Cm 5f": 18, "S 3p": 6, "the rest": 18}, "shares_of_the_highest_filled_state_percent": {"S 3p": 78, "Cm 5f": 20, "the rest": 2}, "shares_of_the_lowest_empty_state_percent": {"Cm 6d": 72, "S 3p": 6, "the rest": 22}}, "ground_state": {"method": "r²SCAN+rVV10", "program": "our DFT code", "energy_above_hull_meV_per_atom": 0, "magnetic_order": "antiferromagnetic"}, "notes_on_the_results": {"notes": ["Part of Cm 6d lies far down, among the s bands, which pull its lower mark down to −11.5 eV, and can pull its centre too, which comes out at −3.33 eV, so neither is given as a value.", "The highest energy at which Rb 4p holds most of the states is −9.79 eV, and the next band begins 6.45 eV above that."]}, "run_times": {"this_property": ["Our DFT code, r²SCAN+rVV10 single point with density of states (16 atoms, 72 k-points, 448-point k-mesh for the density of states, spin-polarised): 64 s on 16 vCPUs (Intel Xeon)."]}}